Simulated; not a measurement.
{"series": "Diffusion of Cl along the Σ11 (113)[1-10] symmetric tilt boundary of metals", "what_changes": "the host", "about": "These values are gathered from the members' own records, and the series may have further members that aren't given here. A pair of members is compared in the methods that have both. The methods disagree on it if two put it in opposite orders, each by more than any stated margin, and it's otherwise too close to tell if one is within that margin. Signs are counted likewise. A percentage is null where the mean size is within the margin. Agreement between methods doesn't show that they're right.", "quantities": [{"quantity": "activation energy in the easiest direction, in eV", "methods_and_checks": ["r²SCAN forms and saddles in the DFT code, from a learned potential's search, with the other methods as single points on those structures, scaled to their own lattices. They're at 0 K, with one defect in a small periodic cell. Each activation energy counts from the lowest state in its own cell, so a boundary that binds the mover can have a higher one than the crystal and still carry more. H, B, C, N and O were made to travel only as interstitials. This sort missed its lab check, of activation energies in metals. Differences between guests in one metal were off by 0.41 eV, or 148% of their measured size. Differences between metals' self-diffusion were off by 0.50 eV, or 54% of their measured size. Most guests' measurements are of the triple product, which includes segregation, and were compared with the route's top over the guest in the perfect crystal. The median of three of our higher-energy boundaries stood for a polycrystal. Each was taken in its easiest direction, though a real polycrystal needs the harder ones too."], "members": [{"member": "Cu (fcc)", "r²SCAN": 1.17, "PBEsol": 1.26, "RPBE": 0.99}, {"member": "Mo (bcc)", "r²SCAN": 0.94, "PBEsol": 0.95, "RPBE": 0.87}, {"member": "Rh (fcc)", "r²SCAN": 2.17, "PBEsol": 2.41, "RPBE": 2.01}, {"member": "Ag (fcc)", "r²SCAN": 0.91, "PBEsol": 1.05, "RPBE": 0.7}, {"member": "W (bcc)", "r²SCAN": 1.27, "PBEsol": 1.25, "RPBE": 1.18}, {"member": "Ir (fcc)", "r²SCAN": 2.4, "PBEsol": 2.62, "RPBE": 2.25}, {"member": "Au (fcc)", "r²SCAN": 0.83, "PBEsol": 0.89, "RPBE": 0.72}], "agreement": {"margin": 0.05, "all methods": {"on_each_member's_sign": {"agree": 7, "disagree": 0}, "on_each_pair's_order": {"agree": 18, "disagree": 1, "too_close_to_tell": 2}}, "PBEsol against r²SCAN": {"on_each_member's_sign": {"agree": 7, "disagree": 0}, "on_each_pair's_order": {"agree": 19, "disagree": 0, "too_close_to_tell": 2}, "mean_difference": 0.106, "mean_absolute_difference_as_percent_of_the_mean_size": 8.0, "mean_absolute_difference_in_changes_between_members_as_percent_of_their_mean_size": 16.9}, "RPBE against r²SCAN": {"on_each_member's_sign": {"agree": 7, "disagree": 0}, "on_each_pair's_order": {"agree": 19, "disagree": 0, "too_close_to_tell": 2}, "mean_difference": -0.139, "mean_absolute_difference_as_percent_of_the_mean_size": 10.0, "mean_absolute_difference_in_changes_between_members_as_percent_of_their_mean_size": 8.6}}}, {"quantity": "segregation energy of the lowest state, in eV (negative where it's bound)", "methods_and_checks": ["r²SCAN forms and saddles in the DFT code, from a learned potential's search, with the other methods as single points on those structures, scaled to their own lattices. They're at 0 K, with one defect in a small periodic cell. Each activation energy counts from the lowest state in its own cell, so a boundary that binds the mover can have a higher one than the crystal and still carry more. H, B, C, N and O were made to travel only as interstitials. This sort missed its lab check, of activation energies in metals. Differences between guests in one metal were off by 0.41 eV, or 148% of their measured size. Differences between metals' self-diffusion were off by 0.50 eV, or 54% of their measured size. Most guests' measurements are of the triple product, which includes segregation, and were compared with the route's top over the guest in the perfect crystal. The median of three of our higher-energy boundaries stood for a polycrystal. Each was taken in its easiest direction, though a real polycrystal needs the harder ones too."], "members": [{"member": "Cu (fcc)", "r²SCAN": -0.5, "PBEsol": -0.46, "RPBE": -0.42}, {"member": "Mo (bcc)", "r²SCAN": -2.59, "PBEsol": -2.27, "RPBE": -2.2}, {"member": "Rh (fcc)", "r²SCAN": -0.81, "PBEsol": -0.79, "RPBE": -0.73}, {"member": "Ag (fcc)", "r²SCAN": -0.2, "PBEsol": -0.24, "RPBE": -0.19}, {"member": "W (bcc)", "r²SCAN": -3.27, "PBEsol": -2.86, "RPBE": -2.79}, {"member": "Ir (fcc)", "r²SCAN": -1.03, "PBEsol": -1.13, "RPBE": -1.02}, {"member": "Au (fcc)", "r²SCAN": -0.39, "PBEsol": -0.46, "RPBE": -0.33}], "agreement": {"margin": 0.05, "all methods": {"on_each_member's_sign": {"agree": 7, "disagree": 0}, "on_each_pair's_order": {"agree": 20, "disagree": 0, "too_close_to_tell": 1}}, "PBEsol against r²SCAN": {"on_each_member's_sign": {"agree": 7, "disagree": 0}, "on_each_pair's_order": {"agree": 20, "disagree": 0, "too_close_to_tell": 1}, "mean_difference": 0.0829, "mean_absolute_difference_as_percent_of_the_mean_size": 11.4, "mean_absolute_difference_in_changes_between_members_as_percent_of_their_mean_size": 16.9}, "RPBE against r²SCAN": {"on_each_member's_sign": {"agree": 7, "disagree": 0}, "on_each_pair's_order": {"agree": 21, "disagree": 0}, "mean_difference": 0.159, "mean_absolute_difference_as_percent_of_the_mean_size": 12.6, "mean_absolute_difference_in_changes_between_members_as_percent_of_their_mean_size": 15.5}}}, {"quantity": "activation energy in the easiest direction less the perfect crystal's, in eV", "methods_and_checks": ["r²SCAN forms and saddles in the DFT code, from a learned potential's search, with the other methods as single points on those structures, scaled to their own lattices. They're at 0 K, with one defect in a small periodic cell. Each activation energy counts from the lowest state in its own cell, so a boundary that binds the mover can have a higher one than the crystal and still carry more. H, B, C, N and O were made to travel only as interstitials. This sort missed its lab check, of activation energies in metals. Differences between guests in one metal were off by 0.41 eV, or 148% of their measured size. Differences between metals' self-diffusion were off by 0.50 eV, or 54% of their measured size. Most guests' measurements are of the triple product, which includes segregation, and were compared with the route's top over the guest in the perfect crystal. The median of three of our higher-energy boundaries stood for a polycrystal. Each was taken in its easiest direction, though a real polycrystal needs the harder ones too."], "members": [{"member": "Cu (fcc)", "r²SCAN": -0.27, "PBEsol": -0.33, "RPBE": -0.26}, {"member": "Mo (bcc)", "r²SCAN": -2.13, "PBEsol": -2.22, "RPBE": -2.12}, {"member": "Rh (fcc)", "r²SCAN": -0.56, "PBEsol": -0.77, "RPBE": -0.58}, {"member": "Ag (fcc)", "r²SCAN": -0.24, "PBEsol": -0.36, "RPBE": -0.21}, {"member": "W (bcc)", "r²SCAN": -2.71, "PBEsol": -2.78, "RPBE": -2.69}, {"member": "Ir (fcc)", "r²SCAN": -0.79, "PBEsol": -0.85, "RPBE": -0.73}, {"member": "Au (fcc)", "r²SCAN": 0.09, "PBEsol": 0.01, "RPBE": 0.04}], "agreement": {"margin": 0.05, "all methods": {"on_each_member's_sign": {"agree": 6, "disagree": 0, "too_close_to_tell": 1}, "on_each_pair's_order": {"agree": 20, "disagree": 0, "too_close_to_tell": 1}}, "PBEsol against r²SCAN": {"on_each_member's_sign": {"agree": 6, "disagree": 0, "too_close_to_tell": 1}, "on_each_pair's_order": {"agree": 20, "disagree": 0, "too_close_to_tell": 1}, "mean_difference": -0.0986, "mean_absolute_difference_as_percent_of_the_mean_size": 10.2, "mean_absolute_difference_in_changes_between_members_as_percent_of_their_mean_size": 4.6}, "RPBE against r²SCAN": {"on_each_member's_sign": {"agree": 6, "disagree": 0, "too_close_to_tell": 1}, "on_each_pair's_order": {"agree": 20, "disagree": 0, "too_close_to_tell": 1}, "mean_difference": 0.00857, "mean_absolute_difference_as_percent_of_the_mean_size": 2.9, "mean_absolute_difference_in_changes_between_members_as_percent_of_their_mean_size": 3.5}}}, {"quantity": "activation energy of that mover's dilute flux in the easiest direction less the perfect crystal's, in eV (with the segregation energy counted)", "methods_and_checks": ["r²SCAN forms and saddles in the DFT code, from a learned potential's search, with the other methods as single points on those structures, scaled to their own lattices. They're at 0 K, with one defect in a small periodic cell. Each activation energy counts from the lowest state in its own cell, so a boundary that binds the mover can have a higher one than the crystal and still carry more. H, B, C, N and O were made to travel only as interstitials. This sort missed its lab check, of activation energies in metals. Differences between guests in one metal were off by 0.41 eV, or 148% of their measured size. Differences between metals' self-diffusion were off by 0.50 eV, or 54% of their measured size. Most guests' measurements are of the triple product, which includes segregation, and were compared with the route's top over the guest in the perfect crystal. The median of three of our higher-energy boundaries stood for a polycrystal. Each was taken in its easiest direction, though a real polycrystal needs the harder ones too."], "members": [{"member": "Cu (fcc)", "r²SCAN": -0.78, "PBEsol": -0.79, "RPBE": -0.68}, {"member": "Mo (bcc)", "r²SCAN": -4.72, "PBEsol": -4.49, "RPBE": -4.33}, {"member": "Rh (fcc)", "r²SCAN": -1.37, "PBEsol": -1.55, "RPBE": -1.31}, {"member": "Ag (fcc)", "r²SCAN": -0.44, "PBEsol": -0.59, "RPBE": -0.4}, {"member": "W (bcc)", "r²SCAN": -5.98, "PBEsol": -5.64, "RPBE": -5.48}, {"member": "Ir (fcc)", "r²SCAN": -1.82, "PBEsol": -1.98, "RPBE": -1.74}, {"member": "Au (fcc)", "r²SCAN": -0.3, "PBEsol": -0.45, "RPBE": -0.29}], "agreement": {"margin": 0.05, "all methods": {"on_each_member's_sign": {"agree": 7, "disagree": 0}, "on_each_pair's_order": {"agree": 21, "disagree": 0}}, "PBEsol against r²SCAN": {"on_each_member's_sign": {"agree": 7, "disagree": 0}, "on_each_pair's_order": {"agree": 21, "disagree": 0}, "mean_difference": -0.0114, "mean_absolute_difference_as_percent_of_the_mean_size": 7.9, "mean_absolute_difference_in_changes_between_members_as_percent_of_their_mean_size": 9.3}, "RPBE against r²SCAN": {"on_each_member's_sign": {"agree": 7, "disagree": 0}, "on_each_pair's_order": {"agree": 21, "disagree": 0}, "mean_difference": 0.169, "mean_absolute_difference_as_percent_of_the_mean_size": 7.7, "mean_absolute_difference_in_changes_between_members_as_percent_of_their_mean_size": 8.3}}}]}